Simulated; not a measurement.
{"subject": "Segregation of Ge to the Σ5 (210)[001] symmetric tilt boundary of Rh (fcc)", "series": ["Guests at the Σ5 (210)[001] symmetric tilt boundary of Rh (fcc), in which the guest changes", "Ge at the grain boundaries of Rh (fcc), in which the boundary changes", "Ge at the Σ5 (210)[001] symmetric tilt boundary of fcc metals, in which the host changes"], "method": "Plane-wave PAW r²SCAN, at a cutoff of 450 eV, with no spin–orbit coupling, zero-point energy or entropy. The periodic cell has 150 sites and one guest for every 0.81 nm² of the boundary, 8.5 Å from its images. Its size is fixed, and its second boundary, whose atoms are held, is 13.1 Å away. The learned potential PET-MAD proposed forms at the boundary from 24 starts. r²SCAN relaxed 8 of those forms, mostly the likeliest to be lowest. The perfect crystal, in a cell of 108 sites, was searched likewise. The starts had the guest both on sites and in holes, and an atom that it replaces goes to the perfect crystal. A guest beside a vacancy wasn't tried, and a large one may lie lower there. Relaxations ran to 0.015 eV/Å, looser than the program's default, on 5 k-points with a Gaussian smearing of 0.25 eV. Each energy is a single point on 25 k-points, at a smearing of 0.15 eV, with a search for lower electronic states, extrapolated to no smearing. In those the program solves a few k-points and interpolates to the rest, which isn't its default, and the search's trials take a coarser mesh. The other cells' meshes are about as dense. The other methods are such single points on r²SCAN's lowest structures, scaled to their own volume of Rh: PBEsol (360 eV, lengths × 0.9943) and RPBE (360 eV, lengths × 1.0142). Neighbours are an element's atoms up to 1.25 times as far as its nearest. A segregation energy is a form's energy less that of the guest's lowest form in the perfect crystal, so a negative one means that the boundary binds it. Whether the guest would dissolve or precipitate isn't tested.", "known_errors": "In our tests on 14 cases in metals, twice the area moved the lowest segregation energy by 0.04 eV on average (6% of the mean size, and at most 0.20 eV), and the change in the work of separation by 0.05 eV on average (5% of the mean size, and at most 0.39 eV). Harder searches on other potentials found a form over 0.05 eV lower, in the bulk or at the boundary, in none of 40 random cases, and on the faces in 1 of 40.", "lab_check": "This sort missed its lab check, of segregation energies in metals. Differences between guests' enthalpies in one metal were off by 0.43 eV, or 139% of their measured size. The median of three of our higher-energy boundaries stood for a polycrystal. Ours is the lowest site's energy at 0 K, while a measurement is made hot, and averages over many sites.", "clean_boundary": {"method": "r²SCAN", "crystal": "fcc", "sigma": 5, "disorientation_deg": 36.87, "energy_J_m2": 1.457, "excess_volume_A": 0.38, "work_of_separation_J_m2": 4.15, "roomiest_hole_radius_A": 2.2, "roomiest_hole_radius_in_the_bulk_A": 1.9, "repeat_in_coincidence_cells": 1, "found_by": "A search of 1,798 trials on interatomic potentials, ranked by the learned PET-MAD, varied the grains' slide, the boundary's number of atoms and its repeat, at the crystal's composition. r²SCAN relaxed the lowest candidates, and this is the lowest of those that ended soundly, or the simplest that ties with it."}, "in_the_perfect_crystal": [{"form": "in place of Rh", "r²SCAN": {"site_without_the_guest": {"neighbours": "12 Rh at a mean 2.69 Å", "Voronoi_volume_A3": 13.7}, "guest_to_neighbours_A": {"Rh": [2.68, 2.68, 2.68, 2.68, 2.68, 2.68, 2.68, 2.68, 2.68, 2.68, 2.68, 2.69]}, "guest_Voronoi_volume_A3": 13.7, "largest_move_of_the_host_A": 0.01, "guest_Bader_charge_e": 0.46}}], "at_the_boundary": [{"form": "in place of Rh, 1.2 Å from the plane", "such_places_per_nm2": 6.19, "r²SCAN": {"site_without_the_guest": {"neighbours": "10 Rh at a mean 2.65 Å", "Voronoi_volume_A3": 14.4}, "guest_to_neighbours_A": {"Rh": [2.35, 2.51, 2.53, 2.53, 2.6, 2.6, 2.66, 2.77]}, "guest_Voronoi_volume_A3": 14.1, "largest_move_of_the_host_A": 0.1, "guest_Bader_charge_e": 0.49, "segregation_energy_eV": -0.84}}, {"form": "in place of Rh, 1.1 Å from the plane", "such_places_per_nm2": 6.19, "r²SCAN": {"site_without_the_guest": {"neighbours": "10 Rh at a mean 2.64 Å", "Voronoi_volume_A3": 14.3}, "guest_to_neighbours_A": {"Rh": [2.34, 2.51, 2.53, 2.53, 2.6, 2.6, 2.65, 2.84, 2.89, 2.9]}, "guest_Voronoi_volume_A3": 14.0, "largest_move_of_the_host_A": 0.1, "guest_Bader_charge_e": 0.49, "segregation_energy_eV": -0.83}}, {"form": "interstitial, on the plane", "such_places_per_nm2": 6.19, "r²SCAN": {"nearest_site_of_the_clean_cell_A": 2.09, "guest_to_neighbours_A": {"Rh": [2.31, 2.31, 2.46, 2.46, 2.47, 2.47, 2.48, 2.71, 2.71]}, "guest_Voronoi_volume_A3": 12.0, "largest_move_of_the_host_A": 0.23, "guest_Bader_charge_e": 0.54, "segregation_energy_eV": -0.27}}, {"form": "in place of Rh, 2.8 Å from the plane", "such_places_per_nm2": 6.19, "r²SCAN": {"site_without_the_guest": {"neighbours": "12 Rh at a mean 2.69 Å", "Voronoi_volume_A3": 13.8}, "guest_to_neighbours_A": {"Rh": [2.53, 2.53, 2.61, 2.67, 2.67, 2.69, 2.69, 2.71, 2.76, 2.76, 2.77, 2.91]}, "guest_Voronoi_volume_A3": 13.7, "largest_move_of_the_host_A": 0.07, "guest_Bader_charge_e": 0.48, "segregation_energy_eV": -0.13}}, {"form": "in place of Rh, 2.7 Å from the plane (the tightest site)", "such_places_per_nm2": 6.19, "r²SCAN": {"site_without_the_guest": {"neighbours": "12 Rh at a mean 2.69 Å", "Voronoi_volume_A3": 13.7}, "guest_to_neighbours_A": {"Rh": [2.53, 2.53, 2.61, 2.67, 2.67, 2.69, 2.69, 2.7, 2.76, 2.76, 2.78, 2.89]}, "guest_Voronoi_volume_A3": 13.7, "largest_move_of_the_host_A": 0.06, "guest_Bader_charge_e": 0.49, "segregation_energy_eV": -0.12}}, {"form": "in place of Rh, 1.8 Å from the plane", "such_places_per_nm2": 6.19, "r²SCAN": {"site_without_the_guest": {"neighbours": "11 Rh at a mean 2.71 Å", "Voronoi_volume_A3": 15.0}, "guest_to_neighbours_A": {"Rh": [2.55, 2.58, 2.58, 2.68, 2.68, 2.72, 2.72, 2.81, 2.83, 2.85, 2.85]}, "guest_Voronoi_volume_A3": 15.0, "largest_move_of_the_host_A": 0.07, "guest_Bader_charge_e": 0.45, "segregation_energy_eV": -0.12}}, {"form": "in place of Rh, on the plane (the roomiest site)", "such_places_per_nm2": 6.19, "r²SCAN": {"site_without_the_guest": {"neighbours": "12 Rh at a mean 2.81 Å", "Voronoi_volume_A3": 16.2}, "guest_to_neighbours_A": {"Rh": [2.69, 2.71, 2.71, 2.71, 2.71, 2.74, 2.88, 2.88, 2.89, 2.92, 2.93, 2.93]}, "guest_Voronoi_volume_A3": 16.1, "largest_move_of_the_host_A": 0.03, "guest_Bader_charge_e": 0.35, "segregation_energy_eV": 0.06}}], "lowest_form": {"segregation_energy_eV": {"r²SCAN": -0.84, "PBEsol": -0.87, "RPBE": -0.78}, "agreement": "The methods agree on the sign. In r²SCAN, PBEsol and RPBE the boundary binds the guest. They span 0.09 eV, or 10% of the largest."}, "cohesion": {"method": "The cell is parted at the weakest cut that was found for the clean boundary (others may be as weak) by 13 Å of vacuum, with a dipole correction, and relaxed. The change in the work of separation is the guest's energy on the faces less that in its lowest form at the boundary (Rice and Wang's measure), so a positive one strengthens it and a negative one embrittles it. This is ideal brittle parting, with no plasticity, and it matters only as far as the guest gathers there. r²SCAN relaxed 3 of the potential's forms on the faces.", "lab_check": "This sort passed its lab check, of the sign of a guest's effect on cohesion in metals. Most of those measurements are loose, and the size of the change is unchecked.", "doubts": ["Some of these results are doubtful; see the notes after them."], "with_the_guest_in_its_lowest_form_on_or_just_under_either_face": {"form": "added, 0.7 Å beyond the outermost plane of a face", "r²SCAN": {"guest_to_neighbours_A": {"Rh": [2.5, 2.55, 2.55, 2.57, 2.61, 2.62]}, "largest_move_of_the_host_A": 0.1, "guest_Bader_charge_e": 0.26, "change_in_work_function_eV": 0.12, "segregation_energy_eV": -1.64}, "change_in_work_of_separation_eV_per_guest": {"r²SCAN": -0.8, "PBEsol": -0.85, "RPBE": -0.7}, "at_this_coverage": {"r²SCAN": {"J_m2": -0.16, "percent_of_the_clean_work": -3.8}}, "agreement": "The methods agree on the sign. In r²SCAN, PBEsol and RPBE it lowers the work of separation of the boundary. They span 0.15 eV, or 18% of the largest."}, "with_the_guest_left_where_that_cut_finds_it": {"form": "0.7 Å beyond the outermost plane of a face, with one Rh site left empty on the other face", "r²SCAN": {"site_without_the_guest": {"neighbours": "6 Rh at a mean 2.62 Å"}, "guest_to_neighbours_A": {"Rh": [2.5, 2.55, 2.55, 2.56, 2.62, 2.62]}, "largest_move_of_the_host_A": 0.1, "guest_Bader_charge_e": 0.26, "change_in_work_function_eV": 0.12, "segregation_energy_eV": -1.64}, "change_in_work_of_separation_eV_per_guest": {"r²SCAN": -0.8, "PBEsol": -0.85, "RPBE": -0.71}, "at_this_coverage": {"r²SCAN": {"J_m2": -0.16, "percent_of_the_clean_work": -3.8}}, "agreement": "The methods agree on the sign. In r²SCAN, PBEsol and RPBE it lowers the work of this parting, which isn't the easiest. They span 0.14 eV, or 16% of the largest."}, "notes_on_the_results": {"doubts": ["In r²SCAN, on the faces, the cell without the guest is magnetic, which may be an artefact."]}}, "structure": {"about": "The lowest form at the boundary, relaxed in r²SCAN, in Å, from the guest outwards. The boundary is normal to z.", "cell": [[9.502, -4.249, 0.0], [0.0, 8.498, 0.0], [0.0, 0.0, 26.248]], "atoms": "Ge 0.00 0.00 0.00; Rh 0.00 -0.14 2.34; Rh 0.00 0.85 -2.36; Rh 1.89 -0.89 -1.43; Rh -1.89 -0.89 -1.43; Rh -1.92 1.67 -0.55; Rh 1.92 1.67 -0.55; Rh 0.00 -2.60 -0.56; Rh 0.00 2.46 1.28; Rh -1.93 -1.80 1.30; Rh 1.93 -1.81 1.30; Rh 0.00 -1.72 -3.14; Rh 0.00 3.36 -1.46; Rh 3.81 -0.05 0.09; Rh -3.81 -0.05 0.09; Rh 1.90 1.60 3.07; Rh -1.90 1.60 3.08; Rh 0.00 -2.65 3.08; Rh 1.90 -0.02 -4.01; Rh -1.90 -0.02 -4.01; Rh 1.90 2.52 -3.15; Rh -1.91 2.52 -3.15; Rh 1.89 -0.95 3.97; Rh -1.89 -0.95 3.97; Rh 3.80 -0.12 2.45; Rh -3.80 -0.12 2.45; Rh 3.80 0.83 -2.35; Rh -3.80 0.83 -2.35; Rh 1.90 -3.40 -2.36; Rh -1.92 4.20 0.08; Rh 3.80 -2.58 -0.57; Rh 1.91 -4.30 0.08; Rh -3.81 2.47 1.28; Rh 3.81 2.47 1.28; Rh 0.00 0.77 4.86; Rh -1.90 4.12 2.45; Rh 0.00 3.29 3.99; Rh 0.00 1.68 -4.91; Rh 3.81 -1.73 -3.17; Rh -3.81 -1.73 -3.17; Rh -3.81 3.38 -1.48; Rh 1.90 -4.38 2.45; Rh 3.80 -2.65 3.09; Rh 0.00 -0.88 -5.69; Rh 0.00 4.23 -4.02; Rh 1.90 -2.57 -4.90; Rh -1.90 -2.57 -4.90; Rh -1.90 5.09 -2.36; Rh 0.00 -1.79 5.67; Rh 3.80 0.78 4.88; Rh -3.80 0.77 4.88; Rh 1.90 -3.47 4.88; Rh 3.80 1.68 -4.90; Rh -3.80 1.68 -4.90; Rh -3.80 3.30 4.00; Rh 1.90 2.45 5.67; Rh -1.90 2.45 5.67; Rh 3.81 -5.12 -1.48; Rh 1.90 -0.09 6.54; Rh -1.90 -0.09 6.54; Rh -1.90 3.36 -5.69; Rh 1.90 3.36 -5.69; Rh 1.90 0.81 -6.57; Rh -1.90 0.81 -6.57; Rh 3.80 -0.89 -5.70; Rh -3.80 -0.89 -5.70; Rh -3.80 4.23 -4.03; Rh 3.80 -4.27 -4.03; Rh 3.80 -1.79 5.68; Rh -3.80 -1.79 5.68; Rh -3.81 5.92 -0.57; Rh -1.90 5.02 4.88; Rh 0.00 -3.44 -6.57; Rh 3.80 -5.20 4.00; Rh 0.00 1.60 7.42; Rh -3.80 5.85 3.09; Rh 0.00 4.16 6.55; Rh 0.00 2.51 -7.44; Rh 1.90 -1.74 -7.44; Rh -1.90 -1.74 -7.44; Rh 1.90 -2.64 7.42; Rh -1.90 -2.64 7.42; Rh 0.00 -0.06 -8.24; Rh 0.00 -0.96 8.21; Rh 3.80 -3.44 -6.57; Rh 3.80 1.61 7.42; Rh -3.80 1.61 7.42; Rh -3.80 4.16 6.55; Rh 3.80 2.51 -7.44; Rh 3.80 -4.34 6.55; Rh -3.80 2.51 -7.44; Rh 1.90 3.29 8.21; Rh -1.90 3.29 8.21; Rh 3.80 -0.05 -8.24; Rh -3.80 -0.06 -8.24; Rh 3.80 -0.95 8.21; Rh -3.80 -0.95 8.21; Rh -3.80 5.06 -6.57; Rh 1.90 0.74 9.09; Rh -1.90 0.74 9.09; Rh -1.90 4.19 -8.24; Rh -1.90 1.66 -9.13; Rh 1.90 1.66 -9.13; Rh 0.00 -2.59 -9.13; Rh 1.90 -4.31 -8.24; Rh 0.00 -3.51 9.09; Rh 3.80 -2.58 -9.13; Rh 1.90 -0.89 -10.04; Rh -1.90 -0.89 -10.04; Rh 0.00 2.44 9.96; Rh 1.90 -1.80 9.96; Rh -1.90 -1.80 9.96; Rh 3.80 -3.51 9.10; Rh 0.00 3.36 -10.04; Rh 0.00 0.84 -10.68; Rh 0.00 -0.12 10.76; Rh 3.80 2.45 9.96; Rh -3.80 2.45 9.96; Rh -3.80 4.99 9.09; Rh -3.80 3.36 -10.04; Rh 3.80 0.84 -10.68; Rh -3.80 0.84 -10.68; Rh 1.90 -3.40 -10.68; Rh -3.80 -0.12 10.76; Rh 3.80 -0.12 10.76; Rh -3.80 5.91 -9.13; Rh -1.90 4.13 10.76; Rh 1.90 -4.37 10.76; Rh 3.80 -5.14 -10.04; Rh -1.90 1.61 11.65; Rh 1.90 1.61 11.65; Rh 0.00 -2.64 11.65; Rh -1.90 5.09 -10.68; Rh 0.00 -1.75 -11.86; Rh 1.90 2.50 -11.86; Rh -1.90 2.50 -11.86; Rh 3.80 -2.64 11.65; Rh 3.80 -1.75 -11.86; Rh -3.80 -1.75 -11.86; Rh 1.90 -0.94 12.56; Rh -1.90 -0.94 12.56; Rh 0.00 3.31 12.56; Rh 0.00 0.78 -13.05; Rh -3.80 3.31 12.56; Rh -3.80 5.86 11.65; Rh 3.80 0.78 -13.05; Rh -3.80 0.78 -13.05; Rh 1.90 -3.47 -13.05; Rh 3.80 -5.19 12.56; Rh -1.90 5.03 -13.05"}, "run_times": ["relaxations with the learned potential PET-MAD, which propose the guest's sites, 3 runs (108 to 150 atoms): 109 to 154 s each on 16 vCPUs (AMD EPYC, Intel Xeon).", "r²SCAN relaxation, 3 runs (108 to 109 atoms): 100 to 186 s each on 8 vCPUs (AMD EPYC).", "r²SCAN single point, with a search for lower electronic states, in the DFT code, 2 runs (108 to 150 atoms): 33 to 62 s each on one H200.", "r²SCAN single point, with a search for lower electronic states, in the DFT code, 8 runs (108 to 151 atoms): 506 to 4,494 s each on 16 vCPUs (AMD EPYC, AMD EPYC 9755, Intel Xeon).", "PBEsol stresses of the perfect crystal, for its lattice, in the DFT code (1 atoms): 6 s on 16 vCPUs (AMD EPYC).", "PBEsol single point, with a search for lower electronic states, in the DFT code, 2 runs (108 atoms): 144 to 230 s each on 8 vCPUs (AMD EPYC, AMD EPYC 9755).", "RPBE stresses of the perfect crystal, for its lattice, in the DFT code (1 atoms): 5 s on 16 vCPUs (AMD EPYC).", "RPBE single point, with a search for lower electronic states, in the DFT code, 2 runs (108 atoms): 247 to 458 s each on 8 vCPUs (AMD EPYC, AMD EPYC 9755).", "r²SCAN relaxation, 2 runs (150 atoms): 11 to 33 s each on one H200.", "r²SCAN relaxation, 13 runs (150 to 151 atoms): 138 to 2,760 s each on 16 vCPUs (AMD EPYC, AMD EPYC 9755, Intel Xeon).", "PBEsol single point, with a search for lower electronic states, in the DFT code, 2 runs (150 atoms): 1,067 to 1,388 s each on 16 vCPUs (Intel Xeon).", "RPBE single point, with a search for lower electronic states, in the DFT code, 2 runs (150 atoms): 758 to 1,548 s each on 16 vCPUs (AMD EPYC, Intel Xeon).", "r²SCAN single point, with a search for lower electronic states, in the DFT code, 3 runs (150 to 151 atoms): 186 to 241 s each on one H100.", "PBEsol single point, with a search for lower electronic states, in the DFT code, 2 runs (150 to 151 atoms): 38 to 43 s each on one H100.", "PBEsol single point, with a search for lower electronic states, in the DFT code (150 atoms): 38 s on one H200.", "RPBE single point, with a search for lower electronic states, in the DFT code, 2 runs (150 to 151 atoms): 40 to 41 s each on one H100.", "RPBE single point, with a search for lower electronic states, in the DFT code (150 atoms): 35 s on one H200."]}